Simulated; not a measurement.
{"formula": "Y4Ni3Ge12", "space_group": "Pmm2", "property": "plasma frequency and Fermi velocity", "method": {"name": "r²SCAN", "program": "The DFT code and BoltzTraP2 26.3.1", "known_error": "In our tests on 28 metals, its plasma frequencies missed the measured ones by 13% in the median and were mostly too high, most of all in the magnets Fe and FeSn, at 1.7 and 2.6 times the measured."}, "notes": ["BoltzTraP2 interpolated the bands from 290 irreducible k-points. The sums over the Fermi surface are at 300 K, without spin–orbit coupling. The plasma frequency is Drude's, unscreened. All electrons are taken to have one mean free path λ, which isn't calculated. Correlations that make electrons heavier are left out."], "values": {"plasma_frequency_eV": 3.91, "rms_fermi_velocity_1e5_m_per_s": 6.74, "resistivity_times_mean_free_path_1e-16_ohm_m2": 23.9, "lowest_plasma_frequency_eV": 1.49, "highest_plasma_frequency_eV": 4.92, "resistivity_times_mean_free_path_along_best_axis_1e-16_ohm_m2": 14.8, "resistivity_times_mean_free_path_along_worst_axis_1e-16_ohm_m2": 143}, "structure": {"cell": {"a": 4.025, "b": 4.066, "c": 21.442}, "sites": [["Y", "1a", 0, 0, 0], ["Y", "1a", 0, 0, 0.3317], ["Y", "1c", 0.5, 0, 0.4947], ["Y", "1c", 0.5, 0, 0.8355], ["Ni", "1b", 0, 0.5, 0.5547], ["Ni", "1b", 0, 0.5, 0.7764], ["Ni", "1d", 0.5, 0.5, 0.0572], ["Ge", "1a", 0, 0, 0.608], ["Ge", "1a", 0, 0, 0.7228], ["Ge", "1b", 0, 0.5, 0.1124], ["Ge", "1b", 0, 0.5, 0.228], ["Ge", "1b", 0, 0.5, 0.4475], ["Ge", "1b", 0, 0.5, 0.883], ["Ge", "1c", 0.5, 0, 0.112], ["Ge", "1c", 0.5, 0, 0.227], ["Ge", "1d", 0.5, 0.5, 0.375], ["Ge", "1d", 0.5, 0.5, 0.6079], ["Ge", "1d", 0.5, 0.5, 0.7228], ["Ge", "1d", 0.5, 0.5, 0.9511]], "relaxed_in": "r²SCAN", "starting_structure": "a guess, made by putting other elements into another crystal's structure, and relaxing or resizing it with learned potentials"}, "ground_state": {"method": "r²SCAN", "program": "dft", "energy_above_hull_meV_per_atom": 13, "magnetic_order": "none"}, "notes_on_the_results": {"notes": ["The plasma frequency is 4.92 eV along a, 4.40 along b and 1.49 along c, with a root mean square of 3.91. On their own k-mesh, these sums have 0.24 states per eV and atom at the Fermi level.", "The resistivity times λ is 14.8 × 10⁻¹⁶ Ω m² along a, 19.7 along b and 143 along c, with a harmonic mean of 23.9."]}, "run_times": {"this_property": ["r²SCAN single point with band energies, 5 runs (19 atoms, 128 k-points): from 18 s (bands at 60 k-points) to 3.3 min (bands at 320 k-points) on 16 vCPUs, summing to 7.0 min.", "BoltzTraP2, band interpolation and Boltzmann transport, 3 runs (19 atoms): from 4 s (7 bands, 60 irreducible k-points) to 5 s (8 bands, 290 irreducible k-points) on 4 vCPUs (Intel Xeon), summing to 14 s.", "Together these used 1.9 vCPU-hours."]}}